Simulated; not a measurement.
{"material": "epitaxial SrF₂ on Si(111)", "what": "A dielectric film's permittivity, and the inverse capacitance of its ideal interface, calculated in r²SCAN+rVV10", "check_against_measurements": "Neither the interface capacitance nor the permittivity was checked against measurements on such a channel. On six capacitors the same method's interface capacitance failed its check, doing worse than guessing. So it is only this model interface's, and shouldn't be taken for a real device's.", "starting_cell": "A slab has 20 Å of the channel, at r²SCAN's lattice from VASP, under 15 Å of the insulator, in a cell of 51 Å² with vacuum on both sides. Hydrogen closes the channel's back, and one of its deep planes is held. The film's crystal is of the Fm-3m type, strained in the plane by -5.8%. The film lacks its first layer of F, so that the metal meets the channel and fills its cut bonds. It was started on three sites, in two stackings each. r²SCAN in our DFT code (PAW, 500 eV) relaxed 6 slabs, to 0.04 eV/Å. The lowest sound one is kept. Its first metal atoms lie on the H3 sites, and it is stacked as the channel is (type A). In r²SCAN the next arrangement is 0.05 eV a cell higher. The runs that made it aren't among those below.", "relaxation": "r²SCAN+rVV10 in our DFT code relaxed that cell again, to 0.01 eV/Å, on r²SCAN's lattice, at which it leaves the channel in slight tension (about 0.6% in Ge), with no spin and with only its lowest 3 Å held. No atom moved more than 0.25 Å. It wasn't searched for unstable modes.", "warnings": ["The channel is only about 2 to 3 nm thick, so it is a quantum well and not a wafer's inversion layer. The inverse capacitance includes the carriers' depth in it, and so depends on its thickness, on their sign and density, and on whether the interface holds them. In many such cells they spread through the whole well.", "The k-mesh is too coarse to resolve the subbands away from Γ, or any other valleys, and there is no spin–orbit coupling. Neither effect was tested."], "definitions": "The permittivity is along the film's normal. For a film of thickness t, 1/C per area is t/(ε ε₀) plus this one interface's inverse capacitance, and a capacitor's other interface adds its own. t counts from an arbitrary plane between the two sides, at the height 28.74 Å in the structure below, and each Å by which that plane is moved into the film adds 11.29/ε m²/F. A negative value only means that the film acts thinner than t. The added oxide thickness is the same quantity in Å of SiO₂. The channel's quantum capacitance is left out, and is a further term in series, which can be far larger.", "with_relaxed_ions": {"method": "r²SCAN+rVV10, on 4×4 k-points with 0.026 eV of Fermi–Dirac smearing. A charged sheet over the film draws in 3×10¹² holes per cm², and the values come from a straight line through the potential's change in the film. The ions relax in its field, at 0 K, with the film free along its normal and in shear but clamped in its plane. Constant forces cancel those that the first relaxation left.", "program": "Our DFT code (PAW, 500 eV)", "known_error": "The inverse capacitance depends on the model by several m²/F. Two of CaF₂ on Si(111), with 20 and 30 Å of Si, differ by 3.2. Four of SiO₂ on Si(001), with different bonding, were nearly 5 apart in a trial, which missed our bar of 2.9. The permittivity's error is unknown here. In thicker, unstrained crystalline films on metals it was a median of 4% from measurements, but four of five above 30 were 18 to 110% too high.", "errors_from_the_lines_bend_and_any_leak_alone": {"permittivity": 0.02, "inverse_capacitance_m2_per_F": 0.05}, "static_permittivity": 6.89, "inverse_interface_capacitance_m2_per_F": 5.9, "added_oxide_thickness_A": 2.0}, "with_frozen_ions": {"method": "r²SCAN+rVV10, on 4×4 k-points with 0.026 eV of Fermi–Dirac smearing. A charged sheet over the film draws in 3×10¹² holes per cm², and the values come from a straight line through the potential's change in the film. The ions are frozen.", "program": "Our DFT code (PAW, 500 eV)", "known_error": "The inverse capacitance depends on the model by several m²/F. Two of CaF₂ on Si(111), with 20 and 30 Å of Si, differ by 3.2. Four of SiO₂ on Si(001), with different bonding, were nearly 5 apart in a trial, which missed our bar of 2.9. The permittivity's error is unknown here. In thicker, unstrained crystalline films on metals it was 5% too high on average.", "errors_from_the_lines_bend_and_any_leak_alone": {"permittivity": 0.008, "inverse_capacitance_m2_per_F": 0.2}, "electronic_permittivity": 2.22, "inverse_interface_capacitance_m2_per_F": 3.0, "added_oxide_thickness_A": 1.0}, "structure": {"about": "As relaxed above.", "cell_in_the_plane_A": [[7.693, 0.0], [3.847, 6.662]], "symbols": "Si Si Si Si Si Si Si Si Si Si Si Si Si Si Si Si Si Si Si Si Si Si Si Si Si Si Si Si Si Si Si Si Si Si Si Si Si Si Si Si Si Si Si Si Si Si Si Si Si Si Si Si Si Si Si Si H H H H F F F F Sr Sr Sr Sr F F F F F F F F Sr Sr Sr Sr F F F F F F F F Sr Sr Sr Sr F F F F F F F F Sr Sr Sr Sr F F F F F F F F Sr Sr Sr Sr", "positions_A": "1.91 3.32 27.61; 5.76 3.32 27.61; 3.84 -0.01 27.61; -0.01 -0.01 27.61; 5.76 5.54 26.77; 9.61 5.54 26.77; 7.68 2.21 26.77; 3.84 2.21 26.77; 5.76 5.54 24.42; 9.61 5.54 24.42; 7.68 2.21 24.42; 3.84 2.21 24.42; 1.91 1.10 23.64; 3.84 4.43 23.64; 5.76 1.10 23.64; 7.68 4.43 23.64; 1.91 1.10 21.28; 3.84 4.43 21.28; 5.76 1.10 21.28; 7.68 4.43 21.28; 1.91 3.32 20.50; 5.76 3.32 20.50; 3.84 -0.01 20.50; -0.01 -0.01 20.50; 1.91 3.32 18.15; 5.76 3.32 18.15; 3.84 -0.01 18.15; -0.01 -0.01 18.15; 5.76 5.54 17.36; 9.61 5.54 17.36; 7.68 2.21 17.36; 3.84 2.21 17.36; 5.76 5.54 15.01; 9.60 5.54 15.01; 7.68 2.21 15.01; 3.83 2.21 15.01; 1.91 1.10 14.23; 3.83 4.43 14.23; 5.76 1.10 14.23; 7.68 4.43 14.23; 1.91 1.10 11.87; 3.83 4.43 11.87; 5.76 1.10 11.87; 7.68 4.43 11.87; 1.91 3.32 11.09; 5.76 3.32 11.09; 3.83 -0.01 11.09; -0.01 -0.01 11.09; 1.91 3.32 8.74; 5.76 3.32 8.74; 3.83 -0.01 8.74; -0.01 -0.01 8.74; 5.76 5.54 7.97; 9.60 5.54 7.97; 7.68 2.21 7.97; 3.83 2.21 7.97; 5.76 5.54 6.48; 9.60 5.54 6.48; 7.68 2.21 6.48; 3.83 2.21 6.48; 1.92 3.32 44.88; -0.01 -0.01 44.88; 5.76 3.32 44.88; 3.84 -0.01 44.88; 7.69 2.21 43.93; 9.61 5.54 43.93; 3.84 2.21 43.93; 5.76 5.54 43.93; 5.76 1.10 42.97; 7.69 4.43 42.97; 1.92 1.10 42.97; 3.84 4.43 42.97; 7.69 2.21 41.37; 9.61 5.54 41.37; 3.84 2.21 41.37; 5.76 5.54 41.37; 5.76 1.10 40.42; 7.69 4.43 40.42; 1.92 1.10 40.42; 3.84 4.43 40.42; 1.92 3.32 39.47; -0.01 -0.01 39.47; 5.76 3.32 39.47; 3.84 -0.01 39.47; 5.76 1.10 37.85; 7.69 4.43 37.85; 1.92 1.10 37.85; 3.84 4.43 37.85; 1.92 3.32 36.91; -0.01 -0.01 36.91; 5.76 3.32 36.91; 3.84 -0.01 36.91; 7.69 2.21 35.96; 9.61 5.54 35.96; 3.84 2.21 35.96; 5.76 5.54 35.96; 1.92 3.32 34.34; -0.01 -0.01 34.34; 5.76 3.32 34.34; 3.84 -0.01 34.34; 7.69 2.21 33.39; 9.61 5.54 33.39; 3.84 2.21 33.39; 5.76 5.54 33.39; 5.76 1.10 32.44; 7.69 4.43 32.44; 1.92 1.10 32.44; 3.84 4.43 32.44; 7.68 2.21 30.83; 9.61 5.54 30.83; 3.84 2.21 30.83; 5.76 5.54 30.83; 5.76 1.10 29.88; 7.68 4.43 29.88; 1.91 1.10 29.88; 3.84 4.43 29.88"}, "run_times": ["r²SCAN+rVV10 relaxation of the stack in our DFT code (116 atoms): 283 s on 16 vCPUs (AMD EPYC).", "r²SCAN+rVV10 gating of the stack with frozen ions in our DFT code (116 atoms): 490 s on 16 vCPUs (AMD EPYC).", "r²SCAN+rVV10 gating of the stack with relaxed ions in our DFT code (116 atoms): 933 s on 32 vCPUs (AMD EPYC)."]}